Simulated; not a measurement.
{"series": "The size of Ni on a site of Ge in crystals with a gap, at the charge 0", "what_changes": "the host", "about": "These values are gathered from the members' own records, and the series may have further members that aren't given here. A pair of members is compared in the methods that have both. The methods disagree on it if two put it in opposite orders, each by more than any stated margin, and it's otherwise too close to tell if one is within that margin. Signs are counted likewise. A percentage is null where the mean size is within the margin. Agreement between methods doesn't show that they're right.", "quantities": [{"quantity": "the relaxation volume, in Å³", "methods_and_checks": ["Plane-wave PAW DFT, from supercells' stresses, with each method on its own lattice. Against measurements, and as a share of their mean size, HSE06 missed the volumes of 12 dopants in Si, Ge, GaAs and diamond by 20% on average, the pressure shifts of 16 levels in Si, Ge, GaAs and InP by 19%, and the traceless dipoles of 6 defects in Si and diamond by 26%, with every clear sign right. Most of those levels' shifts are largely the band's own. No other host was checked, and so no oxide or nitride."], "members": [{"member": "germanium", "note": "This volume may depend on the supercell."}, {"member": "rutile GeO2", "HSE06": -2.2, "DD-r²SCAN": -2.1, "r²SCAN": -1.8}]}]}